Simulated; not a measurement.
{"reaction": "MoOF4 + BCl3 → Mo(BCl2O)ClF4", "what": "Addition in the gas: the B–Cl bond of BCl3 adds across Mo=O, with Cl going to Mo.", "about": "One reaction of two uncharged molecules in the gas. The first is a precursor for atomic layer or chemical vapour deposition, a fragment of one or the product of its earlier exchanges, and the other a co-reactant, etchant, by-product or radical that it may meet. Such reactions run where doses overlap, and are only analogues of those on a surface. The reaction was listed by rule, so the same pair may react faster in another way, and its molecules may never have been made. Each is taken as a monomer, though some, such as BH3 and many of Al's, dimerise. Formulas show which atoms are joined, and no multiple bonds.", "method": {"program": "PySCF 2.15.1, in Gaussian basis sets with density fitting. Elements beyond Kr have scalar-relativistic core potentials, and lighter ones no relativity.", "search": "The learned potential OrbMol-v2 searched each molecule's shapes, conformers and spins. It sought the path from random guesses with the bonds half made, and by drawing the free molecules together, and followed each saddle down on both sides. Isomers of one complex are taken to interconvert freely.", "structures": "The lowest few forms of each molecule and the lowest path's saddles were relaxed in ωB97X-D3(BJ), in def2-TZVP with def2-SVP on C and H. So were that path's intermediates, and the reactants' complex and the deepest one where the potential binds them by over 34 kJ/mol, in one whole spin. That functional also gave the harmonic vibrations (by finite differences), the dipoles, the Mayer bond orders and the Hirshfeld charges, whose free atoms are spherical, spin-restricted Hartree–Fock ones.", "energies": "Single points on those structures in def2-TZVPD, with no counterpoise correction. ωB97M-V is the main method, and each molecule has the spin that is lowest in it. Open shells are unrestricted, and so is a singlet saddle, pair's complex or molecule with a partly filled d shell, where ωB97X-D3(BJ) finds that lower. Those states were tested for stability only in that functional, from which the others start. The d⁰ molecules of Cr, Ru and Os were tested too, unless a doubt says otherwise, but are taken as open shells only where all four functionals prefer that by 8 kJ/mol or more, since exact exchange favours it. Other singlet molecules are restricted and untested. r²SCAN has no exact exchange, and usually puts barriers too low. Spin–orbit coupling is left out, but for the levels of free O, OH and halogen atoms, which are from separate first-order PBE0 runs in our DFT code.", "CCSD(T)": "On restricted Hartree–Fock orbitals with a frozen core, in def2-TZVPP, plus MP2's change on going to def2-QZVPP. It isn't extrapolated to a complete basis. Transition metals' outer s and p shells, and the d shells of Ga to Br and In to I, are correlated in these valence bases with no counterpoise correction, which overbinds their saddles and complexes (by up to 26 kJ/mol, or 39%, in a few tests in MP2).", "thermal_terms": "Ideal gases at 1 bar, of rigid rotors with unscaled harmonic vibrations, each in one conformer. The entropy of modes under about 100 cm⁻¹ is damped by Grimme's formula. All the methods share these terms.", "rates": "Transition-state theory from the free reactants over each saddle, with Eckart's tunnelling. That is in series with their meeting, as hard spheres 5 Å across, and with the products' parting, by detailed balance with such a meeting (or for a single product, with its falling apart at kT/h). They're forward rates, in the limit of high pressure, with any complex in a steady state. An error of 10 kJ/mol changes one eightfold at 300 °C. The shared entropies' error can be tenfold too, and isn't in the spread."}, "known_errors": ["Against measurements on small molecules, ωB97M-V missed three of our five marks. Its reaction enthalpies are off by 7 kJ/mol on average (8%) in 27 cases with no transition metal, which passed, and by 20 (24%) in 14 with one, which missed. Its 16 rates of abstraction are off threefold on average, which passed. Its 12 other rates are off twentyfold, and their changes between like cases by 106%, which missed. The worst are its only two of transition metals: Ti(NMe2)4 with NH3 is ten million times too slow, for no known reason, and Fe(CO)4 with H2, which changes spin, 20,000 times too fast. Its 20 activation energies are off by 7 kJ/mol (42%), which missed. In that order CCSD(T), which lacks that Ti case, is off by 6%, 16%, elevenfold, eightfold and 21%. Four more cases have no calculated rate. Nearly all the rates are of silanes and germanes, and none is of Mo, W, Ru, Rh or Ir, nor of an exchange between centres, a silylation, an addition to an oxo or a transfer of O.", "In 47 random cases with a rate, most of them small, a separate search from other random starts gave one over ten times higher in 1 (2%), by 300,000 times, and over ten times lower in 2.", "DFT refines only the potential's lowest saddle for a stage, unless that fails. "], "molecules": {"MoOF4": {"spin": "singlet", "charges_e": ["Mo +1.13"], "dipole_D": 0.24, "symmetry_number": 4}, "BCl3": {"spin": "singlet", "reacting_bonds": ["B–Cl 1.74 Å, order 1.33"], "charges_e": ["B +0.16"], "dipole_D": 0.0, "symmetry_number": 6}, "Mo(BCl2O)ClF4": {"spin": "singlet", "reacting_bonds": ["Mo–Cl 2.26 Å, order 1.17", "B–O 1.36 Å, order 1.17"], "charges_e": ["Mo +1.06", "B +0.24"], "dipole_D": 2.0, "symmetry_number": 1}}, "the_parted_bond_in_the_product": "B–Cl 3.74 Å, order 0.00", "reaction_enthalpy_at_298_K_kJ_mol": {"ωB97M-V": 20.3, "PW6B95-D3(BJ)": 2.5, "PBE0-D3(BJ)": 4.0, "r²SCAN-D4": -16.6, "CCSD(T)": 31.2, "range": "47.8 kJ/mol, 320% of their mean size", "signs": "differ"}, "of_which_zero_point_kJ_mol": 4.4, "reaction_entropy_at_298_K_J_mol_K": -141.0, "ωB97M-V_reaction_free_energy_at_1_bar_kJ_mol": {"100 °C": 73.9, "200 °C": 89.4, "300 °C": 104.9, "400 °C": 120.3}, "paths": [{"whole_spin": "singlet", "tries": 192, "path": "The lowest found. A lower one may exist.", "stages": [{"saddle_between": "the reactants' complex and an intermediate with both the old and the new bonds, by descents in DFT", "imaginary_mode_cm-1": "237i", "enthalpy_over_the_free_reactants_at_298_K_kJ_mol": {"ωB97M-V": 65.3, "PW6B95-D3(BJ)": 62.6, "PBE0-D3(BJ)": 62.2, "r²SCAN-D4": 55.1, "CCSD(T)": 67.0, "range": "11.9 kJ/mol, 19% of their mean size", "signs": "agree"}, "of_which_zero_point_kJ_mol": 1.1, "entropy_at_298_K_J_mol_K": -162.5, "parting": ["B–Cl 1.83 Å, order 0.99"], "forming": ["Mo–Cl 2.75 Å, order 0.44", "B–O 2.00 Å, order 0.30"], "charge_on_the_first_reactants_atoms_e": -0.02, "structure_Å": "Mo 0.00 0.00 0.00; F -1.76 0.32 -0.21; F -0.27 -1.81 0.05; F 0.34 1.78 0.31; F 0.35 -0.19 1.81; O 0.68 -0.01 -1.54; Cl 2.68 -1.88 -2.47; B 2.65 -0.37 -1.61; Cl 3.24 1.10 -2.32; Cl 2.70 -0.48 0.22"}, {"saddle_between": "an intermediate with both the old and the new bonds and the product, by descents in DFT", "imaginary_mode_cm-1": "246i", "enthalpy_over_the_free_reactants_at_298_K_kJ_mol": {"ωB97M-V": 46.0, "PW6B95-D3(BJ)": 35.4, "PBE0-D3(BJ)": 33.6, "r²SCAN-D4": 17.4, "CCSD(T)": 53.6, "range": "36.2 kJ/mol, 97% of their mean size", "signs": "agree"}, "of_which_zero_point_kJ_mol": 3.2, "entropy_at_298_K_J_mol_K": -172.6, "parting": ["B–Cl 2.29 Å, order 0.39"], "forming": ["Mo–Cl 2.41 Å, order 0.88", "B–O 1.45 Å, order 0.88"], "charge_on_the_first_reactants_atoms_e": 0.06, "structure_Å": "Mo 0.00 0.00 0.00; F 0.02 -0.11 1.82; F -0.45 -1.77 -0.01; F 0.21 1.80 0.21; F -1.74 0.35 -0.39; O 0.72 -0.03 -1.63; Cl 2.34 -0.46 0.40; B 2.13 -0.28 -1.87; Cl 3.07 1.13 -2.31; Cl 2.51 -1.87 -2.50"}], "lowest_complexes_found": [{"what": "an intermediate with both the old and the new bonds", "enthalpy_over_the_free_reactants_at_298_K_kJ_mol": {"ωB97M-V": 46.2, "PW6B95-D3(BJ)": 37.3, "PBE0-D3(BJ)": 34.1, "r²SCAN-D4": 22.1, "range": "24.1 kJ/mol, 69% of their mean size", "signs": "agree"}, "entropy_at_298_K_J_mol_K": -168.0, "parting": ["B–Cl 2.00 Å, order 0.68"], "forming": ["Mo–Cl 2.50 Å, order 0.73", "B–O 1.51 Å, order 0.78"], "charge_on_the_first_reactants_atoms_e": 0.1}]}], "rates": {"°C": [100, 200, 300, 400], "log10_rate_constant_cm3_per_molecule_and_s": {"ωB97M-V": [-24.1, -22.1, -20.8, -19.8], "PW6B95-D3(BJ)": [-23.8, -21.8, -20.5, -19.6], "PBE0-D3(BJ)": [-23.7, -21.8, -20.5, -19.5], "r²SCAN-D4": [-22.7, -21.0, -19.8, -19.0], "CCSD(T)": [-24.4, -22.3, -21.0, -20.0], "range": [1.7, 1.3, 1.2, 1.0]}, "ωB97M-V_log10_chance_per_collision": [-14.5, -12.6, -11.3, -10.4], "ωB97M-V_limited_at_300_°C_by": "a saddle", "ωB97M-V_tunnelling_factor_at_the_highest_saddle": [1.0, 1.0, 1.0, 1.0]}, "doubts": ["A single product has to lose its energy in collisions, so at a reactor's low pressure the rate can be far lower, or the product may fall apart in another way."], "run_times": ["search over shapes, conformers and spins, with the learned potential OrbMol-v2, 3 runs (4 to 10 atoms): 11 to 57 s each on 4 vCPUs (AMD EPYC).", "ωB97X-D3(BJ) relaxations and vibrations, and single points in four functionals, in PySCF (6 atoms): 175 s on 8 vCPUs (AMD EPYC).", "ωB97X-D3(BJ) relaxations and vibrations, and single points in four functionals, in PySCF (4 atoms): 66 s on 4 vCPUs (AMD EPYC).", "ωB97X-D3(BJ) relaxations and vibrations, and single points in four functionals, in PySCF (10 atoms): 1,550 s on 16 vCPUs (AMD EPYC).", "search for a reaction's path, with the learned potential OrbMol-v2, 2 runs (10 atoms): 197 to 365 s each on 16 vCPUs (AMD EPYC).", "ωB97X-D3(BJ) saddle search and vibrations, and single points in four functionals, in PySCF, 2 runs (10 atoms): 1,816 to 2,621 s each on 16 vCPUs (AMD EPYC).", "ωB97X-D3(BJ) relaxation of a complex, its vibrations, and single points in four functionals, in PySCF (10 atoms): 1,039 s on 16 vCPUs (AMD EPYC).", "CCSD(T) in a triple-zeta basis, and MP2 in that and a quadruple-zeta one, in PySCF, 3 runs (10 atoms): 3,273 to 7,170 s each on 32 vCPUs (AMD EPYC).", "CCSD(T) in a triple-zeta basis, and MP2 in that and a quadruple-zeta one, in PySCF (6 atoms): 485 s on 8 vCPUs (AMD EPYC).", "CCSD(T) in a triple-zeta basis, and MP2 in that and a quadruple-zeta one, in PySCF (4 atoms): 63 s on 4 vCPUs (AMD EPYC)."]}